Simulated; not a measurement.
{"material": "Fd-3m Lu₂Sn₂O₇(110) on I-42d CuAlS₂(110)", "family": "junctions of semiconductors and insulators", "design": {"substrate": "CuAlS2", "film": "Lu2Sn2O7", "fit": 1}, "method": "One abrupt interface between two stoichiometric slabs in vacuum, at 0 K, with the film strained to the substrate. Indices are on the axes of each space group's standard setting. Each crystal was relaxed beforehand in r²SCAN+rVV10 in VASP. The learned potential PET-MAD ranked its faces and endings, and with D3 chose the arrangement, and but for magnetic metals and some other magnets set the film's thinning and inner displacements and each slab's far face, which DFT holds as they are. r²SCAN+rVV10 in our DFT code (PAW, 480 eV, dipole correction) relaxed up to 6 Å on each side of the interface, and the same atoms of each slab alone, for up to three pairs of endings. The values are those of the pair with the highest work of separation less the cost of its two cuts, which is the potential's less what the bare slabs gain in DFT. Band edges are those of the unstrained bulk crystals in HSE06, plus any spin–orbit shift from r²SCAN in VASP, lined up by the atoms' potentials in each slab's middle, and followed to the interface along any field there.", "check_against_measurements": {"summary": "The valence offsets were compared with published measurements on 103 pairs, whatever face was measured, and the conduction offsets on 40, many of them derived from measured gaps. They were 0.91 and 0.93 eV off (root mean square). Half of the valence offsets were within 0.38 eV, but 19 missed by over 1 eV, and the worst by 3.9 eV. Sorted afterwards, those with a face that is said to be made neutral by a partly filled plane, or with a warning of a field, did no better than predicting no change, and those with a gap of over 6 eV were about 1.2 eV off. The work and the dipole are unchecked. About a fifth of the library was added after this comparison: most of its magnets, ordered alloys and semimetals, every crystal of over 24 atoms, and those with Pr, Nd or a noble gas.", "properties": {"valence offset": {"bar": "missed, with a mean error in a change of 0.92 eV, against a bar of 0.35 and 1.76 for predicting no change", "least_change_taken_as_resolved": "0.95 eV"}, "conduction offset": {"bar": "missed, with a mean error in a change of 0.70 eV, against a bar of 0.35 and 1.42 for predicting no change", "least_change_taken_as_resolved": "0.95 eV"}}}, "known_limit": "Where our DFT code holds a lanthanide's 4f shell in the core, it uses pslibrary's PAW files with an added f projector. That projector was set by agreement with VASP, so a repeat in VASP isn't wholly independent. Our DFT code often warns that a k-mesh, which is shifted off Γ, lacks the crystal's symmetry. For 107 bulk crystals with that warning, the HSE06 gaps were within 0.1 eV of VASP's. Its effect on the slabs is untested.", "warnings": ["The 4f electrons of Lu are held in the core, as for a trivalent atom, by pslibrary's PAW files with an added f projector that was set by agreement with VASP.", "Nothing tests how far the two crystals would react in time, or whether this interface could be grown. Other faces, endings or oxygen contents can give very different values."], "caution": "Some of these results are doubtful; see the notes after them.", "substrate": {"formula": "CuAlS2", "space_group": "I-42d", "lattice_lengths_A": [5.277, 5.277, 10.446], "face": "(110)", "cells_in_the_ending": 1, "outer_planes_before_relaxing": "CuAlS₂, CuAlS₂ at 1.9 Å", "on_the_relaxed_bare_face": "each element's outermost atom lies at a depth of 0.0 Å for S, 0.9 Å for Cu and 0.9 Å for Al", "hse06_gap_eV": 3.14, "r2scan_rvv10_gap_without_spin_orbit_coupling_eV": 2.24, "spin_orbit_coupling_included": true, "bare_ionisation_energy_eV": 6.41, "bare_electron_affinity_eV": 3.27}, "film": {"formula": "Lu2Sn2O7", "space_group": "Fd-3m", "lattice_lengths_A": [10.24, 10.24, 10.24], "face": "(110)", "cells_in_the_ending": 1, "outer_planes_before_relaxing": "LuSnO₂, O₂ at 0.5 Å, Lu₂Sn₂O₆ at 2.0 Å (the cut goes through a plane of Lu₂Sn₂O₄, and leaves it partly filled, with LuSnO₂)", "on_the_relaxed_bare_face": "each element's outermost atom lies at a depth of 0.0 Å for O, 0.1 Å for Sn and 0.3 Å for Lu", "note": "The lattice lengths are the unstrained crystal's, and the bare levels the strained film's.", "hse06_gap_eV": 4.45, "r2scan_rvv10_gap_without_spin_orbit_coupling_eV": 3.46, "spin_orbit_coupling_included": true, "bare_ionisation_energy_eV": 7.24, "bare_electron_affinity_eV": 2.79}, "fit": "1 cell of Lu₂Sn₂O₇(110) on 2 of CuAlS₂(110), with [1-10] along [1-10], in 78.0 Å² and 190 atoms; the film is strained by +3.1% and +2.0% in the plane and −1.6% along its normal", "values": {"valence_offset_eV": -2.1, "conduction_offset_eV": -0.78, "work_of_separation_J_per_m2": 1.24, "shortest_distance_across_A": 1.72, "interface_dipole_eV": -1.27, "alignment": "staggered (type II), with the lower conduction edge in Lu₂Sn₂O₇ and the higher valence edge in CuAlS₂"}, "standard_errors": {}, "definitions": {"valence_offset_eV": "The film's valence edge less the substrate's.", "conduction_offset_eV": "The film's conduction edge less the substrate's.", "work_of_separation_J_per_m2": "The energy to part the interface into two relaxed slabs, with the film still strained.", "shortest_distance_across_A": "The shortest distance between an atom of the substrate and one of the film.", "interface_dipole_eV": "How far joining raises the film's levels against the substrate's, from where a common vacuum level puts them."}, "search": ["the learned potential PET-MAD, with D3's dispersion, relaxed 32 placings, and has a work of separation of 1.20 J/m² for this one", "CuAlS₂ ends, before relaxing and in one cell of its face, in CuAlS₂, CuAlS₂ at 1.9 Å", "Lu₂Sn₂O₇ ends, before relaxing and in one cell of its face, in LuSnO₂, O₂ at 0.5 Å, Lu₂Sn₂O₆ at 2.0 Å (the cut goes through a plane of Lu₂Sn₂O₄, and leaves it partly filled, with LuSnO₂)"], "other_endings": [], "bonding": "shortest distance across 1.72 Å (O–Al, the film's atom first); contacts within 1.17 times their covalent radii and 0.7 Å of both atoms' shortest: O–Al 2.6 per nm² at 1.72–1.84 Å, Sn–S 1.3 per nm² at 2.40 Å, Lu–S 1.3 per nm² at 2.65 Å", "structure": {"cell_A": [[4.338, 6.073, 0.0], [-8.5, 6.073, 0.0], [0.0, 0.0, 50.4]], "symbols": "S Cu Al S S Cu Al S S Cu Al S S Cu Al S S Cu Al S S Cu Al S S Cu Al S S Cu Al S S Cu Al S S Cu Al S S Cu Al S S Cu Al S S Cu Al S S Cu Al S S Cu Al S S Cu Al S S Cu Al S S Cu Al S S Cu Al S S Cu Al S O O Lu Sn O O Lu Lu Sn Sn O O O O O O O O O O Lu Lu Sn Sn O O O O Lu Lu Sn Sn O O O O O O O O O O Lu Lu Sn Sn O O O O Lu Lu Sn Sn O O O O O O O O O O Lu Lu Sn Sn O O O O Lu Lu Sn Sn O O O O O O O O O O Lu Lu Sn Sn O O O O Lu Lu Sn Sn O O O O O O O O Lu Sn O O", "substrate_atoms": 80, "positions_from_the_learned_potential_A": [[-1.0, 5.33, 6.73], [-5.64, 6.25, 7.64], [-3.41, 9.49, 7.65], [-5.28, 8.42, 7.1], [0.04, 2.18, 8.91], [-1.89, 5.83, 8.75], [2.13, 3.02, 8.93], [2.25, 5.28, 9.0], [-5.29, 8.34, 10.8], [-3.12, 9.09, 10.76], [-5.27, 6.08, 10.8], [-0.98, 5.32, 10.83], [2.21, 5.33, 12.65], [2.17, 3.04, 12.67], [-2.08, 6.07, 12.67], [0.01, 2.26, 12.7], [-1.03, 5.29, 14.51], [-5.29, 6.07, 14.54], [-3.12, 9.11, 14.54], [-5.25, 8.37, 14.56], [0.04, 2.3, 16.38], [-2.08, 6.07, 16.4], [2.17, 3.04, 16.4], [2.18, 5.29, 16.43], [-5.28, 8.33, 18.24], [-3.12, 9.11, 18.27], [-5.29, 6.07, 18.27], [-1.0, 5.33, 18.29], [2.17, 5.38, 20.16], [2.13, 3.08, 20.1], [-2.02, 6.03, 20.18], [-0.03, 2.29, 20.16], [-0.81, 5.23, 21.94], [-5.39, 6.2, 21.72], [-3.26, 9.19, 21.74], [-5.35, 8.43, 22.02], [0.04, 2.19, 23.97], [3.97, 6.07, 23.53], [-6.32, 9.02, 24.05], [2.19, 5.13, 24.4], [-7.42, 5.33, 6.73], [0.78, 6.25, 7.64], [-1.33, 3.42, 7.65], [-3.2, 2.35, 7.1], [-2.04, 8.26, 8.91], [-3.97, 11.91, 8.75], [0.05, 9.09, 8.93], [-4.16, 5.28, 9.0], [1.13, 8.34, 10.8], [-1.04, 3.02, 10.76], [1.15, 6.08, 10.8], [-7.4, 5.32, 10.83], [-4.21, 5.33, 12.65], [0.09, 9.11, 12.67], [4.34, 6.07, 12.67], [-2.07, 8.33, 12.7], [-3.11, 11.37, 14.51], [1.13, 6.07, 14.54], [-1.04, 3.04, 14.54], [-3.17, 2.3, 14.56], [-2.04, 8.37, 16.38], [4.34, 6.07, 16.4], [0.09, 9.11, 16.4], [-4.24, 5.29, 16.43], [1.14, 8.33, 18.24], [-1.04, 3.04, 18.27], [1.13, 6.07, 18.27], [-7.42, 5.33, 18.29], [-4.16, 5.26, 20.06], [0.18, 9.0, 20.27], [-0.05, 0.06, 20.09], [-2.02, 8.3, 20.07], [-3.15, 11.42, 21.9], [1.4, 5.94, 22.41], [-0.96, 2.96, 22.14], [1.23, 8.29, 22.2], [-2.09, 8.44, 23.45], [-2.25, 6.24, 23.22], [-4.34, 3.15, 23.88], [-4.25, 5.38, 23.52], [-4.85, 3.82, 43.67], [-2.8, 6.68, 43.67], [-2.7, 9.04, 43.36], [-4.72, 5.89, 43.49], [-5.04, 7.96, 43.36], [-6.78, 5.51, 43.36], [-1.75, 6.06, 41.7], [-3.92, 3.03, 41.7], [-5.9, 8.93, 41.83], [-7.98, 6.02, 41.83], [-1.85, 8.42, 41.62], [-1.91, 3.88, 41.65], [0.79, 1.95, 41.81], [-4.36, 10.22, 42.22], [-4.15, 5.48, 41.64], [0.43, 6.79, 41.87], [-4.99, 8.15, 40.2], [1.61, 4.03, 40.49], [3.43, 6.57, 40.49], [-6.95, 5.41, 40.2], [-0.68, 3.01, 40.17], [-2.64, 8.99, 39.75], [-4.94, 6.04, 39.92], [1.43, 6.08, 40.23], [-4.81, 3.98, 39.65], [1.41, 8.07, 39.71], [-0.46, 5.45, 39.71], [-2.94, 6.6, 39.64], [-8.19, 6.04, 38.21], [-5.99, 9.11, 38.21], [-3.82, 2.98, 38.18], [-1.68, 5.98, 38.18], [0.41, 2.22, 38.26], [-3.85, 9.85, 38.14], [-1.35, 8.07, 38.15], [-2.02, 3.96, 38.15], [2.25, 5.5, 38.3], [-5.73, 6.6, 38.18], [1.39, 8.08, 36.65], [-4.76, 3.96, 36.65], [-2.91, 6.58, 36.64], [-0.47, 5.45, 36.65], [-2.73, 9.05, 36.41], [-0.65, 2.98, 36.41], [1.52, 6.02, 36.41], [-4.9, 6.02, 36.41], [1.65, 3.95, 36.18], [-5.03, 8.08, 36.18], [-6.89, 5.45, 36.18], [3.51, 6.58, 36.18], [-1.69, 6.01, 34.63], [-3.86, 2.98, 34.63], [-5.94, 9.05, 34.63], [-8.11, 6.01, 34.63], [-1.65, 8.28, 34.63], [-1.73, 3.75, 34.63], [0.73, 2.0, 34.63], [-4.12, 10.04, 34.64], [-4.15, 5.45, 34.63], [0.76, 6.58, 34.63], [-5.03, 8.08, 33.08], [1.66, 3.96, 33.09], [3.51, 6.58, 33.08], [-6.89, 5.45, 33.09], [-0.65, 2.98, 32.85], [-2.73, 9.05, 32.85], [-4.9, 6.02, 32.85], [1.52, 6.02, 32.85], [-4.77, 3.95, 32.62], [1.39, 8.08, 32.62], [-0.47, 5.45, 32.62], [-2.91, 6.58, 32.62], [-8.19, 6.03, 31.08], [-5.97, 9.05, 31.12], [-3.82, 2.98, 31.1], [-1.69, 5.99, 31.09], [0.42, 2.21, 31.01], [-3.88, 9.83, 31.13], [-1.37, 8.07, 31.09], [-2.0, 3.96, 31.11], [2.28, 5.51, 30.97], [-5.66, 6.64, 31.04], [1.47, 8.08, 29.58], [-4.75, 4.02, 29.66], [-2.93, 6.54, 29.53], [-0.43, 5.47, 29.61], [-2.64, 9.04, 29.51], [-0.67, 3.04, 29.15], [1.47, 6.07, 29.09], [-4.93, 6.02, 29.27], [1.6, 4.03, 28.79], [-4.97, 8.08, 28.91], [-6.95, 5.37, 29.09], [3.45, 6.54, 28.74], [-1.65, 6.13, 27.65], [-3.82, 2.97, 27.65], [-5.94, 9.03, 27.42], [-7.96, 5.98, 27.44], [-1.64, 8.49, 27.78], [-1.87, 3.96, 27.67], [0.85, 1.91, 27.45], [-4.24, 10.1, 27.14], [-4.45, 5.31, 27.44], [0.48, 6.75, 27.45], [-5.53, 8.21, 25.48], [-6.73, 5.46, 25.9], [-2.46, 9.15, 26.0], [-4.79, 6.23, 25.72], [-0.22, 9.18, 25.58], [-2.97, 7.03, 26.04]], "relaxed_positions_A": [[-1.0, 5.33, 6.73], [-5.64, 6.25, 7.64], [-3.41, 9.49, 7.65], [-5.28, 8.42, 7.1], [0.04, 2.18, 8.91], [-1.89, 5.83, 8.75], [2.13, 3.02, 8.93], [2.25, 5.28, 9.0], [-5.29, 8.34, 10.8], [-3.12, 9.09, 10.76], [-5.27, 6.08, 10.8], [-0.98, 5.32, 10.83], [2.21, 5.33, 12.65], [2.17, 3.04, 12.67], [-2.08, 6.07, 12.67], [0.01, 2.26, 12.7], [-1.03, 5.29, 14.51], [-5.29, 6.07, 14.54], [-3.12, 9.11, 14.54], [-5.25, 8.37, 14.56], [0.04, 2.3, 16.38], [-2.08, 6.07, 16.4], [2.17, 3.04, 16.4], [2.18, 5.29, 16.43], [-5.28, 8.33, 18.24], [-3.12, 9.11, 18.27], [-5.29, 6.07, 18.27], [-1.0, 5.33, 18.29], [2.17, 5.38, 20.17], [2.12, 3.09, 20.1], [-2.02, 6.04, 20.17], [-0.03, 2.29, 20.18], [-0.81, 5.22, 21.95], [-5.41, 6.18, 21.73], [-3.27, 9.18, 21.75], [-5.37, 8.43, 22.04], [0.02, 2.22, 24.02], [3.96, 6.08, 23.58], [-6.33, 9.01, 24.06], [2.18, 5.12, 24.46], [-7.42, 5.33, 6.73], [0.78, 6.25, 7.64], [-1.33, 3.42, 7.65], [-3.2, 2.35, 7.1], [-2.04, 8.26, 8.91], [-3.97, 11.91, 8.75], [0.05, 9.09, 8.93], [-4.16, 5.28, 9.0], [1.13, 8.34, 10.8], [-1.04, 3.02, 10.76], [1.15, 6.08, 10.8], [-7.4, 5.32, 10.83], [-4.21, 5.33, 12.65], [0.09, 9.11, 12.67], [4.34, 6.07, 12.67], [-2.07, 8.33, 12.7], [-3.11, 11.37, 14.51], [1.13, 6.07, 14.54], [-1.04, 3.04, 14.54], [-3.17, 2.3, 14.56], [-2.04, 8.37, 16.38], [4.34, 6.07, 16.4], [0.09, 9.11, 16.4], [-4.24, 5.29, 16.43], [1.14, 8.33, 18.24], [-1.04, 3.04, 18.27], [1.13, 6.07, 18.27], [-7.42, 5.33, 18.29], [-4.16, 5.27, 20.07], [0.17, 9.02, 20.26], [-0.05, 0.05, 20.09], [-2.04, 8.31, 20.08], [-3.18, 11.42, 21.93], [1.4, 5.95, 22.44], [-0.97, 2.95, 22.15], [1.21, 8.29, 22.22], [-2.12, 8.43, 23.49], [-2.26, 6.23, 23.22], [-4.36, 3.13, 23.9], [-4.25, 5.36, 23.53], [-4.85, 3.83, 43.61], [-2.8, 6.69, 43.61], [-2.7, 9.05, 43.3], [-4.72, 5.9, 43.43], [-5.04, 7.97, 43.3], [-6.78, 5.52, 43.3], [-1.75, 6.07, 41.64], [-3.92, 3.04, 41.64], [-5.9, 8.94, 41.77], [-7.98, 6.03, 41.77], [-1.85, 8.43, 41.56], [-1.91, 3.9, 41.59], [0.79, 1.97, 41.75], [-4.36, 10.23, 42.16], [-4.15, 5.5, 41.58], [0.43, 6.81, 41.81], [-4.98, 8.16, 40.14], [1.61, 4.04, 40.43], [3.43, 6.59, 40.43], [-6.95, 5.42, 40.14], [-0.68, 3.02, 40.11], [-2.64, 9.0, 39.69], [-4.94, 6.05, 39.86], [1.43, 6.09, 40.17], [-4.81, 3.99, 39.59], [1.41, 8.09, 39.65], [-0.46, 5.46, 39.65], [-2.94, 6.61, 39.58], [-8.19, 6.05, 38.15], [-5.99, 9.12, 38.15], [-3.82, 2.99, 38.12], [-1.68, 5.99, 38.12], [0.41, 2.23, 38.2], [-3.85, 9.86, 38.08], [-1.35, 8.08, 38.09], [-2.02, 3.97, 38.09], [2.25, 5.51, 38.24], [-5.73, 6.62, 38.12], [1.39, 8.09, 36.58], [-4.76, 3.97, 36.59], [-2.91, 6.59, 36.58], [-0.47, 5.46, 36.59], [-2.73, 9.06, 36.35], [-0.65, 2.99, 36.35], [1.52, 6.03, 36.35], [-4.9, 6.03, 36.35], [1.65, 3.97, 36.12], [-5.03, 8.09, 36.12], [-6.89, 5.47, 36.12], [3.51, 6.59, 36.12], [-1.69, 6.03, 34.57], [-3.86, 2.99, 34.57], [-5.94, 9.06, 34.57], [-8.11, 6.03, 34.57], [-1.65, 8.29, 34.57], [-1.73, 3.77, 34.57], [0.73, 2.01, 34.57], [-4.12, 10.05, 34.58], [-4.15, 5.47, 34.57], [0.76, 6.59, 34.57], [-5.03, 8.09, 33.02], [1.66, 3.97, 33.03], [3.51, 6.59, 33.02], [-6.89, 5.46, 33.03], [-0.65, 2.99, 32.79], [-2.73, 9.06, 32.79], [-4.9, 6.03, 32.79], [1.52, 6.03, 32.79], [-4.77, 3.97, 32.56], [1.39, 8.09, 32.56], [-0.47, 5.47, 32.56], [-2.91, 6.59, 32.56], [-8.24, 6.04, 31.0], [-5.96, 9.02, 31.08], [-3.81, 3.0, 31.05], [-1.7, 6.01, 31.04], [0.42, 2.21, 30.99], [-3.89, 9.84, 31.11], [-1.38, 8.1, 31.05], [-1.99, 3.97, 31.1], [2.3, 5.52, 30.93], [-5.65, 6.68, 31.0], [1.48, 8.1, 29.53], [-4.75, 4.04, 29.63], [-2.93, 6.57, 29.49], [-0.42, 5.48, 29.58], [-2.64, 9.08, 29.47], [-0.64, 3.08, 29.1], [1.48, 6.09, 29.05], [-4.93, 6.04, 29.23], [1.57, 4.05, 28.76], [-5.0, 8.1, 28.9], [-6.96, 5.38, 29.09], [3.46, 6.55, 28.76], [-1.63, 6.17, 27.64], [-3.82, 3.0, 27.63], [-5.94, 9.05, 27.39], [-7.97, 5.99, 27.43], [-1.62, 8.5, 27.8], [-1.87, 4.0, 27.69], [0.84, 1.91, 27.49], [-4.2, 10.08, 27.18], [-4.46, 5.29, 27.43], [0.47, 6.79, 27.43], [-5.53, 8.19, 25.5], [-6.72, 5.45, 25.92], [-2.45, 9.15, 26.02], [-4.78, 6.22, 25.71], [-0.23, 9.17, 25.6], [-2.98, 7.06, 26.11]], "largest_force_eV_per_A": 0.076}, "notes_on_the_results": {"warnings": ["In the slab of Lu₂Sn₂O₇, the elements' potentials have shifted from the bulk's by amounts that differ by 0.26 eV, and their mean places its edges.", "Lu₂Sn₂O₇'s bare levels, and so the dipole, are those of its partly filled plane, and may be far from a real surface's. So may the line-up, where the crystals hardly bond.", "The crystals have begun to react or mix, and the values include that. These atoms have lost at least half of their shortest bonds to their own crystal, and are bonded to the other: 1 O of Lu₂Sn₂O₇ (from Sn to Al)."]}, "run_times": ["structure search with the learned potential PET-MAD and D3 (190 atoms): 682 s on 16 vCPUs (AMD EPYC).", "r²SCAN+rVV10 potentials and edges of a bulk crystal in our DFT code (8 atoms): 6 s on 16 vCPUs (AMD EPYC).", "HSE06 band edges of a bulk crystal in our DFT code (8 atoms): 15 s on 16 vCPUs (AMD EPYC).", "r²SCAN+rVV10 potentials and edges of a bulk crystal in our DFT code (22 atoms): 13 s on 16 vCPUs (Intel Xeon).", "HSE06 band edges of a bulk crystal in our DFT code (22 atoms): 126 s on 60 vCPUs (AMD EPYC).", "r²SCAN+rVV10 relaxation of a slab in our DFT code, 3 runs (110 to 190 atoms): 1,384 to 5,388 s each on 16 vCPUs (AMD EPYC, Intel Xeon).", "r²SCAN+rVV10 single point of a slab in our DFT code, 2 runs (110 to 190 atoms): 201 to 4,686 s each on 16 vCPUs (Intel Xeon).", "r²SCAN+rVV10 relaxation of a slab in our DFT code (80 atoms): 46 s on 16 vCPUs (AMD EPYC).", "r²SCAN+rVV10 single point of a slab in our DFT code (80 atoms): 35 s on 16 vCPUs (AMD EPYC)."]}